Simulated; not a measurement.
{"film": "amorphous In–Zn oxide (In:Zn = 5:1)", "defect": "an oxygen vacancy", "series": "Oxygen vacancies in amorphous In–Zn oxide (In:Zn = 5:1), from site to site", "method": "Plane-wave PAW DFT in our DFT code, at the one k-point (¼, ¼, ¼) and at the film's own fixed lattice. r²SCAN found the structures, with the middle of a smooth cutoff at 330 eV in the searches and then at 540 eV. HSE06, DD-PBE0 and HISS are single points at those structures, at 510 eV. DD-PBE0 has 1/ε∞ = 0.244 of exact exchange, by the film's calculated ε∞, and HISS is a double range-separated hybrid. An even number of electrons was relaxed without spin, and then tested for a lower magnetic state in r²SCAN, but in the hybrids only at saddles with a narrow gap. \"HSE06, relaxed\" is no single point, but has each structure converged again in HSE06. At each charge DFT relaxed starting structures about the site, and for a full shell that stayed there a learned potential proposed more. The lowest form at the site was taken, which needn't be the lowest in the cell. Where hops were searched, it then settled, step by step, into any lower minimum that it reaches with its electrons kept, either over less than 0.2 eV or, if that minimum is no hop away, by a way no higher than its lowest hop. Values are for the settled form unless they say otherwise. A vacancy lies at that O site of the perfect film which is left over when all O are matched to those by the least movement, so it can move while trapped electrons stay on some of the same metals. An ionised one often settles at another site, and its main level then includes that move. Annealing, which wasn't done, would let an ionised one find lower sites and the glass close up further about it, and so raise its levels. A hop moves an O or H by over 1.5 Å to another site, or changes what an H is bonded to. It keeps any trapped electrons at every minimum and saddle on its way, and in r²SCAN has a barrier back of at least 0.15 eV. Its barrier is r²SCAN's highest saddle over the start, with no zero-point energy or correction for images. Where it has several, those within 0.1 eV of that one were tested too, and some lower ones, as where its prefactor is large. Its rate adds the waiting time over any of them that lengthens the wait by a quarter or more in some method. An untested one may still be the slowest. A rate is along that one way, and counts no time in any minimum but the start. A hop's end may fall further. A single hop may be undone, so these aren't the activation energies of diffusion. Climbing-image nudged elastic bands (NEBs) ran towards the likeliest neighbouring minima. A saddle was sought at each hump, and any that converged was relaxed down both sides, until saddles, or NEBs with no hump, joined the two ends, or a few rounds had run. The lowest hops found are given, with each sort of end in turn. Rates are from harmonic transition-state theory with quantum modes and no thermal expansion, times Skodje and Truhlar's tunnelling factor for a parabolic barrier. A prefactor is one saddle's rate divided by exp(−barrier/kT), so it includes the zero-point energy, which the barrier leaves out. Every method's rate has r²SCAN's prefactor, in which any other mode within 15 cm⁻¹ of zero counts as 15. The modes are the whole cell's, at the lower cutoff. Structures and charges are r²SCAN's. In, Ga and Zn count as bonded to O within 2.65, 2.35 and 2.5 Å, and to H within 2.45, 2.2 and 2.25. A bond to O is broken or made if it passes that by 0.15 Å on both sides. Coordinates are in Å from the O, the vacant site, the H or the middle of two H.", "film's_making": "The film is modelled by 7 cubic, periodic and stoichiometric cells of 174 atoms, with no surface and no hydrogen of their own. A learned potential cooled each from a melt, at 30 K/ps from 1,900 to 700 K, at no pressure. Most compositions were cooled more slowly, but those like this one then tend to crystallise. 1 more of this film's cells was dropped for beginning to crystallise. r²SCAN relaxed the cells to zero pressure, though a cube keeps a shear stress of about 1 GPa, and aged them: it put a vacancy (neutral, and +2) or a proton at each O, or a hydride beside each metal atom, relaxed, undid that and relaxed again, and kept any form that was over 0.04 eV lower with no O–O or metal–metal bond. A wider search can still find lower ones. A sputtered or ALD film isn't made so, and its structure may differ.", "known_errors": "At 34 sites r²SCAN's search was repeated with twice the effort and another seed. Of their 50 lowest barriers, 37 stayed within 0.05 eV. The rest moved by a median of 24%, and three several-fold, mostly as the defect began in another form. At the full cutoff and with opposite finite differences, 12 hops' r²SCAN prefactors moved by 0.08 of a decade (root mean square; 20%), but the harmonic approximation itself wasn't tested. Converged again in cells eight times as large, in r²SCAN at the lower cutoff, 61 barriers moved by 0.10 eV (root mean square; 12% of their mean), and most where the defect rearranges the film widely. Nine more had saddles whose filled level lay over r²SCAN's conduction edge or within 0.3 eV of it, and at least four of those ionised. Even with their electrons kept at the defect, the nine fell by 25% on average (17% in HSE06 at those structures), and two by over 75%. At the same structures, 31 r²SCAN barriers differed in VASP by 0.05 eV (root mean square; 6%). Against the RPA at the same structures, 36 barriers of defects with H were on average 12% lower in r²SCAN, and 7 to 8% in HSE06 and DD-PBE0, while HISS's scattered by 12%. For 24 of bare vacancies, the root mean square difference was 5% in HSE06 and DD-PBE0, 10% in r²SCAN and 14% in HISS. ", "lab_check": "We found no measured barrier or rate that is known to be this defect's, so these values are unchecked. Models of films' anneals and transistors' drift that were built on like calculations have missed their tests against measurements.", "cell": {"atoms": "In60 Zn12 O102", "side_Å": 13.24, "film's_density_g/cm³": 6.63}, "site": "cell 6, site 100 (In2Zn), an O that was chosen at random, apart from its cell's others", "charges": [{"charge": "+2", "start": {"vacant_O_site_in_the_perfect_film": {"its_metals_(and_how_many_O_each_has)": "Zn at 1.90 Å (4 O), In at 2.09 Å (6 O), In at 2.22 Å (6 O)", "Bader_charge_e": -1.28, "electron's_potential_energy_over_the_mean_at_O_eV": 0.73}}, "search": "12 relaxations at neighbouring places, 18 NEBs and 19 saddles", "hops": [{"hop": "the vacancy moves", "saddles_on_the_way": 1, "film's_change": {"furthest_move": "O by 2.16 Å", "move_over_0.5_Å": "7 O, 1 Zn and 2 In", "bonds_broken": "5 In–O and 2 Zn–O", "bonds_made": "7 In–O and 2 Zn–O"}, "saddle": {"its_unstable_mode_moves_most": "O", "moving_O's_metals": "Zn at 1.87 Å (4 O), In at 2.06 Å (6 O), In at 2.27 Å (5 O)", "atoms_within_3.5_Å_of_the_moving_O_xyz": "O 0.00 0.00 0.00; Zn -1.19 -0.22 -1.42; In 0.82 1.88 0.16; In 0.77 -1.50 1.51; O 1.90 0.26 1.84; O -1.35 -2.16 -1.45; O -1.19 -1.85 2.04; O -0.07 0.32 -3.01; O 2.57 -1.43 -0.79; In 1.88 -0.31 -2.40; O 2.57 1.36 -1.08; O 0.00 2.42 2.10; O -2.88 0.77 -1.60; O -0.72 3.39 -0.36", "imaginary_wavenumber_cm⁻¹": 52}, "end": {"metals_about_the_emptied_site": "In3"}, "end_over_the_start_eV": {"r²SCAN": -0.01, "HSE06": 0.01, "DD-PBE0": 0.02, "HISS": 0.02, "HSE06, relaxed": 0.01}, "barrier_eV": {"r²SCAN": 0.54, "HSE06": 0.6, "DD-PBE0": 0.59, "HISS": 0.64}, "barrier's_range_across_methods": {"eV": 0.1, "percent_of_their_mean": 17}, "zero-point_change_eV": -0.01, "rates": {"100 °C": {"prefactor_THz": 6.3, "log10_of_the_rate_per_second": {"r²SCAN": 5.5, "HSE06": 4.8, "DD-PBE0": 4.8, "HISS": 4.2}, "range_in_decades": 1.4}, "250 °C": {"prefactor_THz": 6.1, "log10_of_the_rate_per_second": {"r²SCAN": 7.6, "HSE06": 7.1, "DD-PBE0": 7.1, "HISS": 6.6}, "range_in_decades": 1.0}, "400 °C": {"prefactor_THz": 6.1, "log10_of_the_rate_per_second": {"r²SCAN": 8.8, "HSE06": 8.3, "DD-PBE0": 8.3, "HISS": 8.0}, "range_in_decades": 0.8}}, "notes": ["At the saddle, relaxing in HSE06 led to another structure, with a move of 0.7 Å, so that has no value."]}, {"hop": "the vacancy moves", "saddles_on_the_way": 2, "at_the_highest": "a rearrangement on the way", "film's_change": {"furthest_move": "O by 1.65 Å", "move_over_0.5_Å": "9 O, 2 Zn and 2 In", "bonds_broken": "4 In–O and 3 Zn–O", "bonds_made": "7 In–O and 3 Zn–O"}, "saddle": {"its_unstable_mode_moves_most": "O", "moving_O's_metals": "In at 2.05 Å (5 O), In at 2.11 Å (6 O)", "atoms_within_3.5_Å_of_the_moving_O_xyz": "O 0.00 0.00 0.00; In 2.00 -0.39 0.20; In -1.25 -1.50 -0.80; Zn 0.24 0.86 -2.53; O -0.14 -1.05 -2.70; O -2.04 1.65 1.34; O 2.23 0.26 -2.03; In -1.12 0.45 2.80; O -2.77 0.01 -1.32; O -1.41 -2.37 1.37; In -2.43 2.02 -0.76; O 2.16 -1.36 2.07; O 2.88 1.56 0.30; Zn -0.69 3.15 1.28", "imaginary_wavenumber_cm⁻¹": 100}, "end": {"metals_about_the_emptied_site": "In4"}, "end_over_the_start_eV": {"r²SCAN": 0.44, "HSE06": 0.67, "DD-PBE0": 0.66, "HISS": 1.0}, "barrier_eV": {"r²SCAN": 0.6, "HSE06": 0.78, "DD-PBE0": 0.77, "HISS": 1.03, "HSE06, relaxed": 0.78}, "barrier's_range_across_methods": {"eV": 0.44, "percent_of_their_mean": 55}, "zero-point_change_eV": -0.06, "rates": {"100 °C": {"prefactor_THz": 13.0, "log10_of_the_rate_per_second": {"r²SCAN": 5.0, "HSE06": 2.6, "DD-PBE0": 2.7, "HISS": -0.9, "HSE06, relaxed": 2.6}, "range_in_decades": 5.9}, "250 °C": {"prefactor_THz": 10.0, "log10_of_the_rate_per_second": {"r²SCAN": 7.2, "HSE06": 5.5, "DD-PBE0": 5.6, "HISS": 3.0, "HSE06, relaxed": 5.5}, "range_in_decades": 4.2}, "400 °C": {"prefactor_THz": 9.2, "log10_of_the_rate_per_second": {"r²SCAN": 8.5, "HSE06": 7.1, "DD-PBE0": 7.2, "HISS": 5.2, "HSE06, relaxed": 7.1}, "range_in_decades": 3.3}}, "notes": ["At the end, relaxing in HSE06 led to another structure, with a move of 0.6 Å, so that has no value.", "In HISS there is little or no barrier back, so the end wouldn't last."]}, {"hop": "the vacancy moves", "saddles_on_the_way": 1, "film's_change": {"furthest_move": "O by 2.14 Å", "move_over_0.5_Å": "5 O and 2 In", "bonds_broken": "4 In–O and 1 Zn–O", "bonds_made": "6 In–O and 1 Zn–O"}, "saddle": {"its_unstable_mode_moves_most": "O", "moving_O's_metals": "Zn at 1.88 Å (4 O), In at 2.08 Å (6 O)", "atoms_within_3.5_Å_of_the_moving_O_xyz": "O 0.00 0.00 0.00; Zn -0.59 -0.47 -1.72; In 1.27 1.64 -0.18; In 1.36 -1.86 1.38; O 2.44 -0.11 1.35; Zn -1.16 1.61 2.15; O 0.63 2.22 1.81; In -2.89 0.49 0.13; O -0.61 -2.22 1.90; O -0.71 -2.41 -1.74; O -2.35 0.45 -1.98; O -0.18 3.25 -0.66; O 0.53 0.07 -3.30; O -2.56 0.16 2.24; O 2.92 1.11 -1.40", "imaginary_wavenumber_cm⁻¹": 104}, "end": {"metals_about_the_emptied_site": "In3Zn"}, "end_over_the_start_eV": {"r²SCAN": 0.46, "HSE06": 0.46, "DD-PBE0": 0.46, "HISS": 0.47, "HSE06, relaxed": 0.46}, "barrier_eV": {"r²SCAN": 0.7, "HSE06": 0.78, "DD-PBE0": 0.77, "HISS": 0.87, "HSE06, relaxed": 0.79}, "barrier's_range_across_methods": {"eV": 0.17, "percent_of_their_mean": 22}, "zero-point_change_eV": -0.02, "rates": {"100 °C": {"prefactor_THz": 16.0, "log10_of_the_rate_per_second": {"r²SCAN": 3.7, "HSE06": 2.7, "DD-PBE0": 2.8, "HISS": 1.4, "HSE06, relaxed": 2.5}, "range_in_decades": 2.3}, "250 °C": {"prefactor_THz": 16.0, "log10_of_the_rate_per_second": {"r²SCAN": 6.4, "HSE06": 5.7, "DD-PBE0": 5.7, "HISS": 4.8, "HSE06, relaxed": 5.6}, "range_in_decades": 1.6}, "400 °C": {"prefactor_THz": 16.0, "log10_of_the_rate_per_second": {"r²SCAN": 7.9, "HSE06": 7.4, "DD-PBE0": 7.4, "HISS": 6.6, "HSE06, relaxed": 7.3}, "range_in_decades": 1.3}}}]}, {"charge": "0", "start": {"vacant_O_site_in_the_perfect_film": {"its_metals_(and_how_many_O_each_has)": "Zn at 1.90 Å (4 O), In at 2.09 Å (6 O), In at 2.22 Å (6 O)", "Bader_charge_e": -1.28, "electron's_potential_energy_over_the_mean_at_O_eV": 0.73}, "trapped_electrons": {"of_the_highest_filled_level": "In with 4 O has 19% (and gains 0.61 e), Zn with 3 O has 17% (and gains 0.34 e)", "closest_of_those_metals": "In–Zn at 2.73 Å, against 3.14 in the perfect film"}}, "search": "13 relaxations at neighbouring places, 5 NEBs and 7 saddles", "ionising": "It can give electrons to the conduction band. In r²SCAN the lowest such way found has its top 0.04 eV over the start. That is only an upper bound, and has no rate, since the band lies well over its true edge at this k-point.", "hops": "None with a converged saddle and its electrons trapped all the way was found within about 3.5 eV, which doesn't show that there is none."}], "note_on_the_runs": "A run of rough relaxations has up to four, with the time of all and the steps of the longest.", "run_times": ["rough r²SCAN relaxations of a search, in our DFT code, 7 runs (173 atoms): 73 to 918 s each on 4 vCPUs (AMD EPYC, Intel Xeon).", "rough r²SCAN bands, with their saddles and descents, in our DFT code, 18 runs (173 atoms): 90 to 3,158 s each on 8 vCPUs (AMD EPYC, Intel Xeon).", "r²SCAN saddle search and single point, in our DFT code, 4 runs (173 atoms): 232 to 606 s each on 8 vCPUs (AMD EPYC, Intel Xeon).", "single points in HSE06, DD-PBE0, HISS, with the search for lower states, in our DFT code, 6 runs (173 atoms): 43 to 73 s each on one H100.", "HSE06 saddle search and single point, in our DFT code, 3 runs (173 atoms): 31 to 72 s each on one H100.", "r²SCAN relaxation and single point, in our DFT code, 3 runs (173 atoms): 156 to 202 s each on 8 vCPUs (AMD EPYC).", "HSE06 relaxation and single point, in our DFT code, 3 runs (173 atoms): 23 to 30 s each on one H100.", "the whole cell's rough r²SCAN force constants, by finite differences, in our DFT code, 4 runs (173 atoms): 199 to 236 s each on one H100.", "rough r²SCAN bands, with their saddles and descents, in our DFT code, 5 runs (173 atoms): 29 to 50 s each on one H100."]}